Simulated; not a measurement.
{"formula": "Sc2Rh2In", "space_group": "Immm", "property": "plasma frequency and Fermi velocity", "method": {"name": "r²SCAN", "program": "The DFT code and BoltzTraP2 26.3.1", "known_error": "In our tests on 28 metals, its plasma frequencies missed the measured ones by 13% in the median and were mostly too high, most of all in the magnets Fe and FeSn, at 1.7 and 2.6 times the measured."}, "notes": ["BoltzTraP2 interpolated the bands from 2432 irreducible k-points. The sums over the Fermi surface are at 300 K, without spin–orbit coupling. The plasma frequency is Drude's, unscreened. All electrons are taken to have one mean free path λ, which isn't calculated. Correlations that make electrons heavier are left out."], "structure": {"cell": {"a": 4.394, "b": 5.708, "c": 7.427}, "sites": [["Sc", "4i", 0, 0, 0.296], ["Rh", "4g", 0, 0.272, 0], ["In", "2b", 0, 0.5, 0.5]], "relaxed_in": "r²SCAN", "starting_structure": "a guess, made by putting other elements into a known structure and scaling its cell"}, "values": {"plasma_frequency_eV": 4.2, "rms_fermi_velocity_1e5_m_per_s": 4.31, "resistivity_times_mean_free_path_1e-16_ohm_m2": 13.4, "lowest_plasma_frequency_eV": 3.12, "highest_plasma_frequency_eV": 5.18, "resistivity_times_mean_free_path_along_best_axis_1e-16_ohm_m2": 9.57, "resistivity_times_mean_free_path_along_worst_axis_1e-16_ohm_m2": 21.7}, "ground_state": {"method": "r²SCAN", "program": "dft", "energy_above_hull_meV_per_atom": 113, "magnetic_order": "none"}, "notes_on_the_results": {"notes": ["The plasma frequency is 5.18 eV along a, 4.04 along c and 3.12 along b, with a root mean square of 4.20. On their own k-mesh, these sums have 0.68 states per eV and atom at the Fermi level.", "The resistivity times λ is 9.57 × 10⁻¹⁶ Ω m² along a, 13.6 along c and 21.7 along b, with a harmonic mean of 13.4."]}, "run_times": {"this_property": ["r²SCAN single point with band energies, 5 runs (5 atoms, 576 k-points): from 13 s (bands at 136 k-points) to 20 s (bands at 320 k-points) on 4 vCPUs (AMD EPYC), summing to 86 s.", "r²SCAN single point with band energies, 2 runs (5 atoms, 576 k-points): 9 s (bands at 911 k-points) and 17 s (bands at 2,432 k-points) on 16 vCPUs (AMD EPYC).", "BoltzTraP2, band interpolation and Boltzmann transport, 4 runs (5 atoms, 4 bands): from 6 s (136 irreducible k-points) to 41 s (2,432 irreducible k-points) on 4 vCPUs (AMD EPYC), summing to 61 s.", "Together these used 17 vCPU-minutes."]}}